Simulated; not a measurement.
{"formula": "CaCuIn3", "space_group": "I4mm", "property": "orbital make-up of the electronic states", "method": {"name": "r²SCAN, with Löwdin's projections of the states", "program": "our DFT code", "known_error": "In our tests on 61 crystals, our DFT code and VASP agreed within 0.05 eV on a centre and 1 point on a share nine times in ten, but another choice of orbitals often changes a share by 10 to 60% of itself, and typically moves a centre by 0.1 eV, or by 0.3 for an early metal's d and 0.7 for a metal's p."}, "notes": ["Our DFT code projects the states on free atoms' orbitals, made orthogonal by Löwdin's method, and our own script averages over energy, so counts and shares are approximate.", "A shell's centre is the mean energy of the middle 80% of its filled states, over all its element's atoms, and its marks are the means around their 10% and 90% points. Its count includes its share of the bonds, so a formally empty shell has one too.", "Energies are from the Fermi level, and states are counted down to −12 eV, or −17 for In 5s and In 5p. A shell may have gaps between its marks, so its centre is a mean and needn't be a level. Weight in a distant band can pull a mark far out, and the centre too.", "Densities of states are of both spins, and are converged to about 5%, except beside narrow peaks and in dips. Those at the Fermi level are averaged over about 0.1 eV, so beside a steep edge they take in its tail.", "The rest of the states lies in shells that aren't named, such as most elements' outer s, or in no orbital, as between the atoms. Most metals' empty p shells aren't projected on, so their neighbours' counts and shares take in part of that weight.", "The empty d shell of Ca is projected on for the shares, and not for the counts.", "The d shell of Ca is wide enough to take in part of the neighbours' states, so its weight at the Fermi level can be too high.", "These states are calculated without spin–orbit coupling, which would split In 5p."], "structure": {"cell": {"a": 4.423, "c": 12.102}, "sites": [["Ca", "2a", 0, 0, 0], ["Cu", "2a", 0, 0, 0.397], ["In", "2a", 0, 0, 0.606], ["In", "4b", 0, 0.5, 0.2742]], "relaxed_in": "r²SCAN", "starting_structure": "a guess, made by putting other elements into a structure that a learned potential had relaxed, and scaling its cell"}, "values": {"filled_shells": {"Cu 3d": {"electrons_per_atom": 9.8, "centre_eV": -3.18, "lower_mark_eV": -3.7, "upper_mark_eV": -2.5}, "In 5s": {"electrons_per_atom": 1.2, "centre_eV": -5.53, "lower_mark_eV": -8.7, "upper_mark_eV": -1.6}, "In 5p": {"electrons_per_atom": 2.4, "centre_eV": -2.85, "lower_mark_eV": -7.1, "upper_mark_eV": -0.5}}, "states_at_the_fermi_level_per_eV_per_atom": 0.39, "mean_states_per_eV_per_atom_in_ranges_from_the_fermi_level": {"−1.5 to 0 eV": 0.46, "−0.3 to 0 eV": 0.38, "0 to 0.3 eV": 0.35, "0 to 1.5 eV": 0.27}, "shares_at_the_fermi_level_percent": {"In 5p": 63, "Ca 3d": 17, "In 5s": 8, "Cu 3d": 4, "the rest": 7}, "states_at_the_fermi_level_per_eV_per_atom_of_its_element": {"Ca 3d": 0.33, "Cu 3d": 0.084, "In 5s": 0.053, "In 5p": 0.41}}, "ground_state": {"method": "r²SCAN", "program": "our DFT code", "energy_above_hull_meV_per_atom": 45, "magnetic_order": "none"}, "repeats": [{"of": "the analysis of the shells", "report": ["Our own script projected VASP's r²SCAN states of our DFT code's structure on free atoms' orbitals, made orthogonal by Löwdin's method, so counts and shares are approximate.", "Filled states per atom, of the shells that this analysis covers, with their centre, and in brackets their mean energies around the 10% and the 90% mark: Cu 3d, 9.7 electrons at −3.19 eV (−3.69 to −2.54); In 5s, 1.2 electrons at −5.53 eV (−8.76 to −1.60); In 5p, 2.4 electrons at −2.90 eV (−7.22 to −0.51).", "Energies are from the Fermi level, and states are counted down to −12 eV, or −17 for In 5s and In 5p. A shell may have gaps between its marks, and a little weight in a distant band can pull either one far out."]}, {"of": "the analysis of the Fermi level", "report": ["Our own script projected VASP's r²SCAN states of our DFT code's structure on free atoms' orbitals, made orthogonal by Löwdin's method, so counts and shares are approximate.", "States at the Fermi level, per eV and per atom of each element: Ca 3d 0.317, Cu 3d 0.081, In 5s 0.053 and In 5p 0.396. So the states there are 17% Ca 3d, 4% Cu 3d, 8% In 5s, 63% In 5p and 7% in other orbitals. The d shell of Ca is wide enough to take in part of its neighbours' states, so its share can be too high.", "All the states, of both spins, per eV and atom: 0.376 at the Fermi level. Below it they average 0.383 over 0.3 eV and 0.463 over 1.5 eV, and above it 0.349 and 0.267.", "Within 1.5 eV of the Fermi level, and averaged over about 0.1 eV, that density is highest (0.56) at −1.15 eV. It is lowest (0.18) at +0.75 eV."]}], "notes_on_the_results": {"notes": ["Within 1.5 eV of the Fermi level the density of states, per eV and atom and averaged over about 0.1 eV, is highest (0.57) at −1.15 eV. Within 1.5 eV of the Fermi level it is lowest (0.18) at +0.75 eV."]}, "run_times": {"this_property": ["Our DFT code, r²SCAN single point with density of states, 2 runs (5 atoms, 9×9×9 k-mesh, 16×16×16 k-mesh for the density of states): 12 to 14 s each on 16 vCPUs (AMD EPYC).", "Of these, the runs added for the analysis of the shells (methods run: r²SCAN) used 3.2 vCPU-minutes.", "Of these, the runs added for the analysis of the Fermi level (methods run: r²SCAN) used 3.7 vCPU-minutes.", "A calculation may also rest on runs that weren't added for it."]}}